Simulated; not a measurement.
{"property": "segregation of a dopant, solute or vacancy to a planar fault", "host": "BAs", "host_structure": "zinc-blende", "fault": "coherent twin boundary on (1 1 1)", "guest": "Ge on a site of B, at a charge of +1", "series": ["Guests on sites of B at the coherent twin boundary on (1 1 1) in zinc-blende BAs"], "definition": "A segregation energy is that of the cell with the guest at a site, less that with it at the reference, 7.3 Å from the fault's middle. A negative one means that the fault binds the guest. The twin is a rotated one, which keeps the crystal's polarity. The cell has a uniform background of opposite charge, and no free carriers. The record is for this charge alone, which needn't be the stable one. The fault is polar: in r²SCAN an electron's potential energy steps by −0.027 eV across it, as the height rises towards the cation face. So a positive guest lies 0.027 eV higher anywhere above the fault, until free carriers screen the step. Its energies are shifted to count from the crystal on the other side, with the repeated cell's own field taken out. Every method takes r²SCAN's step, so they agree more than they otherwise would. ", "method": "r²SCAN in VASP 6.6.1, with plane waves and PAW, in a fixed periodic cell of 288 sites, in which the faults lie 17 Å apart and the guest 11.7 Å from its images. The learned potential PET-MAD, which knows no charge, relaxed 24 starts, with the guest or its neighbours pushed off each site. r²SCAN relaxed every atom, from each ideal site, shaken and without symmetry. It took the PAW files As, B and Ge_d, and our own optimiser moved the atoms. Any Bader charges are critic2's, on VASP's grid, and any moments are within the PAW spheres. The plane waves had a cutoff of 400 eV, with Gaussian smearing of 0.01 eV, and energies are taken to zero width. The k-mesh was 2×2×1, shifted off Γ. Each final structure was run with and without spin, unless it had closed shells and a gap of over 0.4 eV, and the lower state kept. HSE06 and PBEsol repeated the main sites as single points on r²SCAN's structures, at 400 and 400 eV. The structures were scaled by 0.998 for PBEsol, which brings the pure host to that functional's own volume. HSE06 began from r²SCAN's spin, at the one k-point (¼, ¼, ¼) and with a coarser grid for the orbitals, and its energies add r²SCAN's change from those to its own mesh and grid. There is no spin–orbit coupling, and no vibration or temperature. Neighbours are listed out to 2.53 Å, or to 1.22 times the nearest one's distance if that is more. The clean fault's and the perfect crystal's values are from smaller cells, with their own meshes and cutoffs. VASP's warning BRMIX is harmless where it comes from starting a charged cell with neutral atoms' densities.", "known_errors": "No segregation energy has been checked against a measurement. Wider or longer cells moved ten guests' energies by 0.003 eV (3%) on average, and at most by 0.019. A search with about three times the starts, and harder shakes, changed one of 32 cases drawn at random by over 0.01 eV: an interstitial H, by 0.08. None of those guests had a lone pair. Any checks and tests that are quoted were made in another program, our DFT code, on like cells. On 33 cases in semiconductors, the two programs' segregation energies differed on average by 0.005 eV (2%) in r²SCAN and 0.004 (2%) in HSE06, and at most by 0.04 of 1.5 eV.", "segregation_energy_on_the_site_nearest_the_fault's_middle_eV": {"r2SCAN": -0.088, "HSE06": -0.077, "PBEsol": -0.083}, "agreement": "The methods agree on the sign. They span 0.011, or 13% of their mean size.", "sites": [{"height_ang": -1.05, "segregation_energy_eV": {"r2SCAN": -0.088, "HSE06": -0.077, "PBEsol": -0.083}, "r2SCAN": {"without_the_guest": {"stacking": "hexagonal", "neighbours_ang": "3 As at 2.073, 1 As at 2.094"}, "neighbours_ang": "3 As at 2.319, 1 As at 2.333", "move_off_the_site_ang": 0.01, "bader_charge_e": 0.4, "gap_on_a_mesh_that_misses_the_band_edges_eV": 1.37}}, {"height_ang": 1.74, "segregation_energy_eV": {"r2SCAN": -0.006, "HSE06": 0.0, "PBEsol": -0.001}, "r2SCAN": {"without_the_guest": {"stacking": "cubic", "neighbours_ang": "1 As at 2.069, 3 As at 2.074"}, "neighbours_ang": "3 As at 2.319, 1 As at 2.321", "move_off_the_site_ang": 0.01, "bader_charge_e": 0.4, "gap_on_a_mesh_that_misses_the_band_edges_eV": 1.32}}, {"height_ang": -3.81, "segregation_energy_eV": {"r2SCAN": 0.001}, "r2SCAN": {"without_the_guest": {"stacking": "cubic", "neighbours_ang": "4 As at 2.073"}, "neighbours_ang": "4 As at 2.316", "move_off_the_site_ang": 0.01, "bader_charge_e": 0.4, "gap_on_a_mesh_that_misses_the_band_edges_eV": 1.38}}, {"height_ang": 4.5, "segregation_energy_eV": {"r2SCAN": 0.025}, "r2SCAN": {"without_the_guest": {"stacking": "cubic", "neighbours_ang": "4 As at 2.072"}, "neighbours_ang": "4 As at 2.317", "move_off_the_site_ang": 0.01, "bader_charge_e": 0.4, "gap_on_a_mesh_that_misses_the_band_edges_eV": 1.37}}, {"height_ang": -6.57, "segregation_energy_eV": {"r2SCAN": 0.0}, "r2SCAN": {"without_the_guest": {"stacking": "cubic", "neighbours_ang": "4 As at 2.073"}, "neighbours_ang": "4 As at 2.317", "move_off_the_site_ang": 0.01, "bader_charge_e": 0.4, "gap_on_a_mesh_that_misses_the_band_edges_eV": 1.37}}, {"height_ang": 7.27, "role": "the reference", "stands_at_eV": 0.027, "r2SCAN": {"without_the_guest": {"stacking": "cubic", "neighbours_ang": "4 As at 2.073"}, "neighbours_ang": "4 As at 2.317", "move_off_the_site_ang": 0.01, "bader_charge_e": 0.4, "gap_on_a_mesh_that_misses_the_band_edges_eV": 1.37}}], "clean_fault_r2SCAN": {"energy_mJ_per_m2": 15.7, "expansion_along_the_normal_ang": 0.021, "volume_for_each_site_ang3": 13.73}, "perfect_crystal_r2SCAN": {"space_group": "F-43m (216)", "unstrained_cell_to_which_the_indices_refer": {"a_ang": 4.787, "b_ang": 4.787, "c_ang": 4.787, "alpha": 90.0, "beta": 90.0, "gamma": 90.0}, "bulk_modulus_at_fixed_shape_and_sites_GPa": 142, "unstrained_gap_on_its_own_denser_mesh_eV": 1.4}, "structures_r2SCAN": {"about": "The atoms are those nearest the guest, in Å from it, with z along the fault's normal.", "cell_ang": [[10.154, -5.862, 0.0], [0.0, 11.725, 0.0], [0.0, 0.0, 33.204]], "at_a_height_of_-1.05_ang": ["Ge 0.000 0.000 0.000", "As 1.889 1.090 -0.788", "As 0.000 -2.181 -0.788", "As -1.889 1.090 -0.788", "As 0.000 0.000 2.333", "B 1.722 2.981 -0.007", "B 3.443 0.001 -0.007", "B -1.721 -2.982 -0.007", "B 1.721 -2.981 -0.007", "B -3.443 0.001 -0.007", "B -1.722 2.981 -0.007", "B 1.719 0.992 -2.836", "B 0.000 -1.984 -2.836", "B -1.718 0.992 -2.836", "B 1.727 0.997 2.833", "B 0.000 -1.994 2.832", "B -1.727 0.997 2.832"], "at_the_reference": ["Ge 0.000 0.000 0.000", "As 1.888 1.090 -0.783", "As 0.000 -2.180 -0.782", "As -1.888 1.090 -0.783", "As 0.000 0.000 2.318", "B 1.719 2.982 -0.001", "B 3.442 -0.003 -0.001", "B -1.723 -2.980 -0.001", "B 1.723 -2.980 -0.001", "B -3.442 -0.003 -0.001", "B -1.719 2.982 -0.001", "B -1.727 -0.997 2.813", "B 1.727 -0.997 2.813", "B 0.000 1.994 2.813", "B 1.719 0.992 -2.830", "B 0.000 -1.985 -2.830", "B -1.718 0.992 -2.830"]}, "run_times": ["r²SCAN relaxation of the perfect crystal, in VASP (2 atoms): 78 s on 16 vCPUs (AMD EPYC).", "r²SCAN relaxation of a fault, with single points of it and of the perfect crystal, in VASP, 2 runs (24 to 52 atoms): 210 to 814 s each on 32 vCPUs (AMD EPYC).", "a search of a guest's sites and forms on the learned potential PET-MAD (288 atoms): 210 s on 16 vCPUs (AMD EPYC).", "r²SCAN runs of the wide cell without a guest, in VASP, 2 runs (288 atoms): 948 to 4,587 s each on 32 vCPUs (AMD EPYC, Intel Xeon).", "r²SCAN relaxation and single point of a guest at one site, in VASP, 6 runs (288 atoms): 2,532 to 5,523 s each on 32 vCPUs (AMD EPYC).", "HSE06 single points on r²SCAN's structures, in VASP, 3 runs (288 atoms): 4,860 to 5,445 s each on 32 vCPUs (AMD EPYC, Intel Xeon).", "PBEsol search for the perfect crystal's volume, in VASP (2 atoms): 12 s on 16 vCPUs (AMD EPYC).", "PBEsol single points on r²SCAN's structures, in VASP, 3 runs (288 atoms): 422 to 477 s each on 32 vCPUs (AMD EPYC, Intel Xeon)."]}